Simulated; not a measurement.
{"title": "Diffusion of He through Ru₂Al₃, as an interstitial", "series": ["He in intermetallic compounds, between the sites", "Light impurities in Ru₂Al₃, between the sites"], "method": "Plane-wave PAW DFT in VASP 6.6.1, in a neutral periodic cell of the ideal crystal, of fixed size, with no spin–orbit coupling. The supercells have no spin, though PBEsol tested the guest's main structures for a moment. The learned potentials PET-MAD-S 1.6 and PET-OMAD-S 1.0 proposed structures and shaped the optimiser's steps, and give none of the values. r²SCAN relaxed them with quicker settings: a coarse 2×2×2 k-mesh, a smearing of 0.2 eV, a cutoff of 400 eV, and softer PAW datasets, some with fewer semicore shells. Those also gave the guest's force constants, by central differences with the host held still. Its final energies are single points at 500 eV, with the recommended or harder datasets, on a 5×5×5 mesh in the coarse mesh's density (Harris's energy), extrapolated from a smearing of 0.1 eV to none. For those each structure was given any symmetry that it had within 0.1 Å, and stretched to those datasets' lattice, which was relaxed at 800 eV. r²SCAN+rVV10, PBEsol and RPBE gave single points at those structures on the coarse mesh, stretched to each one's own lattice (for r²SCAN+rVV10 only to first order, by the pressure), and take r²SCAN's correction for the mesh and its force constants. Each relaxed its own gases and elements.", "search": "Between them the potentials found 15 forms and tried 120 paths. r²SCAN's runs on those that could matter numbered 28 for single points, 3 for relaxations and 6 for searches for saddles. Each new saddle that converged was followed down to its ends. Twenty random cases were searched again, harder and from another seed but with the same potentials. They gave no path that was over 0.02 eV (1%) lower. The guest may push out a host atom that stays near, but the crystal has no other defect. In a real film, grain boundaries are often much faster than the lattice.", "definitions": "A migration barrier is the highest saddle of the lowest path found on which the guest can travel without end in those directions, over its lowest form. Directions are on the conventional cell's three axes. The diffusivity is a lone interstitial's, from harmonic transition-state theory for each hop found, summed over the crystal's network of them. It counts only the guest's own vibrations, and leaves out the host's, tunnelling, recrossing, expansion, melting and changes of phase. The theory fails where a barrier is under a few kT, and an error of 0.1 eV is 0.75 decades at 400 °C. The activation energy and D₀ are those of the tangent to ln D against 1/kT. The permeability is the interstitials' steady flux times a film's thickness, with 1 bar of each named gas on one side and no guest on the other. It assumes a dilute solution, surfaces in equilibrium with the gases, and that no compound of the guest forms, so under a reactive gas it's only a coefficient, to be scaled down to the guest's real activity. A relaxation volume is the defect's swelling of the crystal at a fixed shape: the rise in the cell's pressure times its volume, over the bulk modulus for an even scaling of the perfect crystal. A free crystal's can differ much where the crystal is anisotropic or its atoms shift under pressure, and a small one even in sign. The strain energy is roughly what the even swelling would release, and hasn't been taken off.", "known_errors": "We found no sound measurement for this sort of guest and host, so these values are unchecked. In tests, a still finer mesh moved barriers by up to 0.04 eV (3%) in eight cases, harder datasets at 600 eV by up to 0.01 eV (1%) in six, and a self-consistent density by as much in five. The fine mesh's own correction can be 0.2 eV (about 10%), so the path that the coarse one chose may not be quite the lowest. The cell's size wasn't tested. Relaxation volumes come from the coarse mesh, and were up to 12% off for five interstitials, and probably about 20% for copper's vacancy, though one doubtful test gave 50%. A hop that seemed to lie well under the highest had only one single point, which can miss its top.", "host": {"name": "Ru₂Al₃", "structure": "Os₂Al₃ type", "space_group": "I4/mmm (139)", "r²SCAN lattice constants, Å": [3.077, 3.077, 14.277], "r²SCAN bulk modulus, under a uniform stretch with no relaxation, GPa": 199, "supercell": "125 sites, about 13 Å or more from their images", "formation energy, eV per atom": {"r²SCAN": -0.78, "r²SCAN+rVV10": -0.76, "PBEsol": -0.67, "RPBE": -0.68}, "r²SCAN mean Bader charges, e": {"Ru": -2.85, "Al": 1.9}}, "traps": "In r²SCAN, the Al vacancy binds this guest by 2.60 eV. In r²SCAN, the Ru vacancy binds this guest by 2.75 eV. With vacancies in equilibrium, r²SCAN has at most about 10^-1 of the guests as interstitials at 400 °C. So a measured diffusivity would be that much lower, unless the guest moves faster with vacancies, which wasn't calculated. Such traps lower the effective diffusivity, but not the steady permeation by interstitials.", "values": {"migration barrier within the (0 0 1) plane, eV": {"static": {"r²SCAN": 0.45, "r²SCAN+rVV10": 0.44, "PBEsol": 0.41, "RPBE": 0.37}, "with zero-point energies": {"r²SCAN": 0.42, "r²SCAN+rVV10": 0.41, "PBEsol": 0.37, "RPBE": 0.34}}, "migration barrier in all three dimensions, eV": {"static": {"r²SCAN": 1.22, "r²SCAN+rVV10": 1.21, "PBEsol": 1.11, "RPBE": 1.17}, "with zero-point energies": {"r²SCAN": 1.2, "r²SCAN+rVV10": 1.19, "PBEsol": 1.09, "RPBE": 1.15}}, "agreement": "r²SCAN, r²SCAN+rVV10, PBEsol and RPBE put the lowest static barrier from 0.37 to 0.45 eV, a spread of 18% of r²SCAN's value.", "diffusivity in the fastest direction": {"direction, in r²SCAN at 400 °C": "within the (0 0 1) plane", "log₁₀ D, with D in m²/s": {"100 °C": {"r²SCAN": -12.0, "r²SCAN+rVV10": -11.8, "PBEsol": -11.4, "RPBE": -10.9}, "400 °C": {"r²SCAN": -9.4, "r²SCAN+rVV10": -9.3, "PBEsol": -9.0, "RPBE": -8.8}, "800 °C": {"r²SCAN": -8.2, "r²SCAN+rVV10": -8.1, "PBEsol": -8.0, "RPBE": -7.9}}, "activation energy at 400 °C, eV": {"r²SCAN": 0.43, "r²SCAN+rVV10": 0.42, "PBEsol": 0.38, "RPBE": 0.34}, "log₁₀ D₀ at 400 °C, with D₀ in m²/s": {"r²SCAN": -6.1, "r²SCAN+rVV10": -6.1, "PBEsol": -6.2, "RPBE": -6.3}}, "diffusivity in the slowest direction": {"direction, in r²SCAN at 400 °C": "along [0 0 1]", "log₁₀ D, with D in m²/s": {"100 °C": {"r²SCAN": -22.0, "r²SCAN+rVV10": -21.8, "PBEsol": -20.5, "RPBE": -21.2}, "400 °C": {"r²SCAN": -14.7, "r²SCAN+rVV10": -14.6, "PBEsol": -13.9, "RPBE": -14.3}, "800 °C": {"r²SCAN": -11.4, "r²SCAN+rVV10": -11.3, "PBEsol": -10.9, "RPBE": -11.2}}, "activation energy at 400 °C, eV": {"r²SCAN": 1.2, "r²SCAN+rVV10": 1.19, "PBEsol": 1.09, "RPBE": 1.13}, "log₁₀ D₀ at 400 °C, with D₀ in m²/s": {"r²SCAN": -5.7, "r²SCAN+rVV10": -5.7, "PBEsol": -5.7, "RPBE": -5.8}}, "log₁₀ of the permeability in the fastest direction, in atoms m⁻¹ s⁻¹": {"under He": {"100 °C": {"r²SCAN": -48.6, "r²SCAN+rVV10": -48.7, "PBEsol": -44.8, "RPBE": -47.6}, "400 °C": {"r²SCAN": -19.8, "r²SCAN+rVV10": -19.8, "PBEsol": -17.7, "RPBE": -19.2}, "800 °C": {"r²SCAN": -6.4, "r²SCAN+rVV10": -6.4, "PBEsol": -5.1, "RPBE": -6.0}}}}, "the lowest form, in r²SCAN": {"form": "The guest lies 1.51 Å from the nearest site, which is one of Ru.", "guest's nearest atoms' distances, Å": {"Ru": [1.79, 1.79]}, "guest's Bader charge, e": -0.15, "guest's Bader volume, Å³": 3.9, "quanta of the guest's vibrations, meV": [40, 40, 119], "relaxation volume, Å³": 9.3, "strain energy of the fixed cell, eV": 0.03, "atoms around the guest (x y z from it, Å)": "Ru 0.00 0.00 1.79; Ru 0.00 0.00 -1.79; Al 1.66 1.66 0.00; Al -1.66 1.66 0.00; Al 1.66 -1.66 0.00; Al -1.66 -1.66 0.00; Ru 0.00 3.05 1.52; Ru 0.00 -3.05 -1.52; Ru 3.05 0.00 1.52; Ru -3.05 0.00 1.52; Ru 0.00 -3.05 1.52; Ru 0.00 3.05 -1.52; Ru -3.05 0.00 -1.52; Ru 3.05 0.00 -1.52"}, "the highest saddle for travel within the (0 0 1) plane, in r²SCAN": {"on a hop in which": "the guest moves 2.29 Å", "form": "The guest lies 1.35 Å from the nearest site, which is one of Al.", "guest's nearest atoms' distances, Å": {"Al": [1.68, 1.68]}, "guest's Bader charge, e": -0.23, "guest's Bader volume, Å³": 4.2, "quanta of the guest's vibrations across the path, meV": [48, 88], "relaxation volume, Å³": 8.6, "strain energy of the fixed cell, eV": 0.03, "atoms around the guest (x y z from it, Å)": "Al 0.95 -0.95 1.02; Al -0.95 0.95 -1.02; Ru 0.78 -0.78 -2.17; Ru -0.78 0.78 2.17; Al -2.32 -0.75 0.81; Al 2.32 0.75 -0.81; Al 0.75 2.32 0.81; Al -0.75 -2.32 -0.81; Ru -0.76 -2.30 2.06; Ru 0.76 2.30 -2.06; Ru -2.30 -0.76 -2.06; Ru 2.30 0.76 2.06; Al -2.30 2.30 0.86; Al 2.30 -2.30 -0.86"}, "the highest saddle for travel in all three dimensions, in r²SCAN": {"on a hop in which": "the guest moves 1.51 Å", "form": "The guest lies 1.6 Å from the nearest site, which is one of Ru.", "guest's nearest atoms' distances, Å": {"Ru": [1.75, 1.75], "Al": [2.04, 2.04]}, "guest's Bader charge, e": -0.2, "guest's Bader volume, Å³": 3.7, "quanta of the guest's vibrations across the path, meV": [50, 113], "relaxation volume, Å³": 9.0, "strain energy of the fixed cell, eV": 0.03, "atoms around the guest (x y z from it, Å)": "Ru 0.00 -1.69 0.44; Ru 0.00 1.69 0.44; Al -1.80 0.00 -0.96; Al 1.80 0.00 -0.96; Al 1.63 0.00 2.00; Al -1.63 0.00 2.00; Al 0.00 1.57 -2.38; Al 0.00 -1.57 -2.38; Ru -3.08 -1.55 0.44; Ru 3.08 -1.55 0.44; Ru -3.08 1.55 0.44; Ru 3.08 1.55 0.44"}, "path": {"about": "These hops can be repeated without end, with any steps between forms that differ by under 0.35 Å, which are taken to have no barrier and aren't listed. Energies here are r²SCAN's with the quicker settings, which can be 0.1 eV or more off, over form A, which is the lowest. A form with no energy wasn't fully relaxed in DFT, and its shape may be a learned potential's. A is in none of these hops, so the barrier includes their forms' height over it, and reaching them from A may cost more.", "forms": {"A": {"energy, eV": 0.0, "form": "The guest lies 1.51 Å from the nearest site, which is one of Ru.", "guest's nearest atoms' distances, Å": {"Ru": [1.79, 1.79]}}, "B": {"energy, eV": 0.19, "form": "The guest lies 1.14 Å from the nearest site, which is one of Al.", "guest's nearest atoms' distances, Å": {"Al": [1.63], "Ru": [2.0]}}}, "hops": [{"from": "B", "to": "B", "in which": "the guest moves 2.29 Å", "top, eV": 0.5}]}, "run_times": ["a perfect crystal, relaxed in r²SCAN in VASP, 4 runs (1 to 5 atoms): 50 to 1,360 s each on 32 vCPUs (AMD EPYC).", "a perfect crystal, relaxed in PBEsol in VASP, 3 runs (1 to 5 atoms): 27 to 375 s each on 32 vCPUs (AMD EPYC).", "a perfect crystal, relaxed in RPBE in VASP, 3 runs (1 to 5 atoms): 27 to 685 s each on 32 vCPUs (AMD EPYC).", "a perfect crystal, relaxed in r²SCAN+rVV10 in VASP, 3 runs (1 to 5 atoms): 52 to 811 s each on 32 vCPUs (AMD EPYC, Intel Xeon).", "a reference gas, relaxed in r²SCAN in VASP, with its vibrations (1 atoms): 48 s on 16 vCPUs (AMD EPYC).", "a reference gas, relaxed in PBEsol in VASP, with its vibrations (1 atoms): 33 s on 16 vCPUs (AMD EPYC).", "a reference gas, relaxed in RPBE in VASP, with its vibrations (1 atoms): 43 s on 16 vCPUs (AMD EPYC).", "a reference gas, relaxed in r²SCAN+rVV10 in VASP, with its vibrations (1 atoms): 65 s on 16 vCPUs (AMD EPYC).", "single points in r²SCAN and r²SCAN+rVV10 in VASP, with Bader charges by critic2, and r²SCAN's levels on the fine mesh, 6 runs (125 to 126 atoms): 3,019 to 5,347 s each on 32 vCPUs (AMD EPYC).", "a PBEsol single point in VASP, on the coarse mesh, 6 runs (125 to 126 atoms): 673 to 1,065 s each on 16 vCPUs (AMD EPYC).", "a RPBE single point in VASP, on the coarse mesh, 6 runs (125 to 126 atoms): 761 to 1,156 s each on 16 vCPUs (AMD EPYC, Intel Xeon).", "a search for forms and paths with the learned potential PET-MAD-S 1.6, which only proposes structures (126 atoms): 1,142 s on 8 vCPUs (AMD EPYC).", "a search for forms and paths with the learned potential PET-OMAD-S 1.0, which only proposes structures (126 atoms): 1,069 s on 8 vCPUs (AMD EPYC).", "the choice of the next runs, with any further paths from the learned potential PET-MAD-S 1.6, 8 runs: 2 to 260 s each on 4 vCPUs (AMD EPYC, Intel Xeon).", "a r²SCAN single point in VASP, to screen a proposed structure, 28 runs (126 atoms): 431 to 1,094 s each on 16 vCPUs (AMD EPYC, Intel Xeon).", "a r²SCAN relaxation in VASP, with the guest's force constants, 3 runs (126 atoms): 1,800 to 2,681 s each on 32 vCPUs (AMD EPYC, Intel Xeon).", "a r²SCAN search for a saddle in VASP, with the guest's force constants and a descent to its ends, 6 runs (126 atoms): 1,452 to 5,150 s each on 32 vCPUs (AMD EPYC, Intel Xeon).", "PBEsol single points in VASP, with and without spin, 2 runs (126 atoms): 1,253 to 1,327 s each on 16 vCPUs (AMD EPYC)."]}